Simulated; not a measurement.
{"title": "Ordered monolayers of R–SH (R = octadecyl) on bare Ni(111)", "method": "Plane-wave PAW DFT in VASP 6.6.1, at 0 K with no vibrations. rev-vdW-DF2 relaxed the structures, and r²SCAN+rVV10, optB88-vdW and BEEF-vdW are single points on those. The three vdW-DFs use VASP's recommended PAW datasets at 500 eV, and r²SCAN+rVV10 harder ones at 600 eV. The single points have real-space projectors, a dipole correction and on a metal a finer mesh of k-points than the relaxations. Smearing is Gaussian, of 0.15 eV on a metal and otherwise 0.03, and energies are extrapolated to none. At each density, rigid molecules with extended chains were packed from random starts, the learned potential PET-MAD-S with D3 relaxed and varied the best of those, and DFT relaxed the lowest few. The free molecule is the lowest of up to four conformers, with its chain extended. The face is a ferromagnet, with collinear spins.", "known_errors": "This kind of calculation missed our marks against measured monolayers, each of which was compared at its measured density, or else at the one with the lowest energy per molecule. For 33 layers the change of work function was off by 0.5 to 0.6 eV (69 to 87%, by the functional), mostly too negative, which is about as poor as guessing one value. Only 8 of those were measured from a clean face, and there rev-vdW-DF2 was off by 0.4 eV (56%). The tilts of 22 were off by 23° (109%), mostly too large. The thicknesses of 13 were off by 18%, and the densities of 18 by 19%, both mostly too small. The energies are unchecked. A second, harder search of 55 random layers found a packing over 0.1 eV lower for 3 of them, by up to 0.3 eV (16%). It moved their changes of work function, which depend strongly on the packing, by about 0.14 eV (12%) on average, and by up to 1.6 eV. Finer k-points moved 16 layers' energies by at most 0.02 eV (0.3% on average). The layer is a perfect crystal with at most three molecules in its cell, on a flat face. So small a cell can space the heads unevenly, which overstates a layer's crowding. A real layer has disordered chains, domains and pinholes, and may rebuild the face, as thiolates do on Cu, Ag and Au by binding adatoms. The search started from the stated form of the head, with acidic protons free to move, so another form may be lower. No barrier to forming the layer, or to its falling apart, was calculated. The energies leave out the entropy that a gas loses on binding, and any solvent, so they don't by themselves say which density forms. ", "face": {"name": "bare Ni(111)", "made": "The slab was cut from the bulk crystal, with 4 atomic layers. The lowest 2 are held at the bulk's places. It keeps the lattice constants of r²SCAN+rVV10, and was relaxed again in each layer's own cell."}, "molecule": {"formula": "C₁₈H₃₈S", "smiles": "SCCCCCCCCCCCCCCCCCC", "R": "octadecyl"}, "equation": "R–SH → RS* + ½ H₂", "notation": "* marks what is on the face, and a negative energy is downhill from the clean face and the gas. A tilt is from the face's normal, and the thickness runs from the clean face's highest atom to each molecule's highest, both other than H, and is averaged over the cell's molecules. The change of work function is that of the vacuum level over the face, against that under the slab. The change of moment is the whole cell's spin less the clean slab's, and is uncertain by about 0.2 μB, a third of a thiolate's.", "layers": [{"molecules_per_nm²": 5.5, "area_per_molecule_Å²": 18.2, "molecules_in_the_cell": 2, "k_points": "5×10, and 4×7 in r²SCAN+rVV10", "energy_of_the_equation_per_molecule_eV": {"rev-vdW-DF2": -3.11, "r²SCAN+rVV10": -3.26, "optB88-vdW": -3.69, "BEEF-vdW": -2.27}, "energy_per_area_in_rev-vdW-DF2_eV_per_nm²": -17.1, "change_of_work_function_eV": {"rev-vdW-DF2": -1.85, "r²SCAN+rVV10": -1.68, "optB88-vdW": -1.81, "BEEF-vdW": -1.65}, "change_of_moment_per_molecule_μB": {"rev-vdW-DF2": -0.3, "r²SCAN+rVV10": -0.4, "optB88-vdW": -0.3, "BEEF-vdW": -0.3}, "work_function_of_the_clean_slab_eV": {"rev-vdW-DF2": 5.36, "r²SCAN+rVV10": 5.01, "optB88-vdW": 5.39, "BEEF-vdW": 5.27}, "tilt_of_each_tail_degrees": [20, 22], "thickness_Å": 23.3, "gauche_bonds_within_the_cell's_tails": 0, "each_molecule's_bonds_to_the_face_Å": ["S–Ni 2.14, S–Ni 2.18, S–Ni 2.60", "S–Ni 2.18, S–Ni 2.20, S–Ni 2.44"], "packings_relaxed_with_the_potential": 80, "DFT's_other_packings_above_it_eV_per_molecule": [0.03, 0.09]}, {"molecules_per_nm²": 4.81, "area_per_molecule_Å²": 20.8, "molecules_in_the_cell": 1, "k_points": "10×10, and 7×7 in r²SCAN+rVV10", "energy_of_the_equation_per_molecule_eV": {"rev-vdW-DF2": -3.1, "r²SCAN+rVV10": -3.26, "optB88-vdW": -3.67, "BEEF-vdW": -2.23}, "energy_per_area_in_rev-vdW-DF2_eV_per_nm²": -14.9, "change_of_work_function_eV": {"rev-vdW-DF2": -1.88, "r²SCAN+rVV10": -1.77, "optB88-vdW": -1.8, "BEEF-vdW": -1.69}, "change_of_moment_per_molecule_μB": {"rev-vdW-DF2": -0.5, "r²SCAN+rVV10": -0.4, "optB88-vdW": -0.5, "BEEF-vdW": -0.4}, "work_function_of_the_clean_slab_eV": {"rev-vdW-DF2": 5.38, "r²SCAN+rVV10": 5.0, "optB88-vdW": 5.4, "BEEF-vdW": 5.28}, "tilt_of_each_tail_degrees": [36], "thickness_Å": 20.5, "gauche_bonds_within_the_cell's_tails": 0, "each_molecule's_bonds_to_the_face_Å": ["S–Ni 2.16, S–Ni 2.17, S–Ni 2.39"], "packings_relaxed_with_the_potential": 58, "DFT's_other_packings_above_it_eV_per_molecule": [0.02, 0.05]}, {"molecules_per_nm²": 3.85, "area_per_molecule_Å²": 26.0, "molecules_in_the_cell": 1, "k_points": "7×10, and 5×8 in r²SCAN+rVV10", "energy_of_the_equation_per_molecule_eV": {"rev-vdW-DF2": -3.1, "r²SCAN+rVV10": -3.22, "optB88-vdW": -3.62, "BEEF-vdW": -2.3}, "energy_per_area_in_rev-vdW-DF2_eV_per_nm²": -11.9, "change_of_work_function_eV": {"rev-vdW-DF2": -1.82, "r²SCAN+rVV10": -1.76, "optB88-vdW": -1.79, "BEEF-vdW": -1.66}, "change_of_moment_per_molecule_μB": {"rev-vdW-DF2": -0.4, "r²SCAN+rVV10": -0.4, "optB88-vdW": -0.4, "BEEF-vdW": -0.4}, "work_function_of_the_clean_slab_eV": {"rev-vdW-DF2": 5.38, "r²SCAN+rVV10": 5.0, "optB88-vdW": 5.4, "BEEF-vdW": 5.28}, "tilt_of_each_tail_degrees": [48], "thickness_Å": 17.2, "gauche_bonds_within_the_cell's_tails": 0, "each_molecule's_bonds_to_the_face_Å": ["S–Ni 2.17, S–Ni 2.21, S–Ni 2.22"], "packings_relaxed_with_the_potential": 63, "DFT's_other_packings_above_it_eV_per_molecule": [0.0, 0.03]}], "between_the_densities": {"molecules_per_nm²_with_the_lowest_energy_per_molecule": {"rev-vdW-DF2": 5.5, "r²SCAN+rVV10": 5.5, "optB88-vdW": 5.5, "BEEF-vdW": 3.85}, "one_density_is_within_0.05_eV_of_the_lowest_in_every_method": true, "energy_of_each_added_molecule_eV": {"from 3.85 to 4.81 per nm²": {"rev-vdW-DF2": -3.1, "r²SCAN+rVV10": -3.4, "optB88-vdW": -3.9, "BEEF-vdW": -1.9}, "from 4.81 to 5.50 per nm²": {"rev-vdW-DF2": -3.2, "r²SCAN+rVV10": -3.3, "optB88-vdW": -3.8, "BEEF-vdW": -2.6}}, "note": "An added molecule's energy is a small difference between two layers, which magnifies their errors several times."}, "structure_of_one_layer": {"molecules_per_nm²": 4.81, "cell_Å": [[-2.45, 4.244, 0.0], [-4.901, 0.0, 0.0], [0.0, 0.0, 48.0]], "atoms_Å": ["Ni -3.68 3.54 1.00 held", "Ni -2.45 2.83 3.00 held", "Ni -6.13 2.12 5.02", "Ni -4.88 1.40 6.98", "Ni -2.45 1.41 1.00 held", "Ni -1.23 0.71 3.00 held", "Ni -7.35 4.24 5.01", "Ni -6.09 3.54 7.10", "Ni -6.13 3.54 1.00 held", "Ni -4.90 2.83 3.00 held", "Ni -3.67 2.12 5.01", "Ni -2.43 1.37 7.09", "Ni -4.90 1.41 1.00 held", "Ni -3.68 0.71 3.00 held", "Ni -4.90 4.24 5.05", "Ni -3.67 3.54 7.03", "S 0.17 -1.54 8.78", "C 1.31 -2.00 10.20", "C 0.85 -3.27 10.90", "C 1.60 -3.48 12.22", "C 1.24 -4.79 12.92", "C 1.93 -4.97 14.27", "C 1.57 -6.28 14.97", "C 2.25 -6.44 16.34", "C 1.89 -7.75 17.04", "C 2.56 -7.91 18.41", "C 2.19 -9.22 19.11", "C 2.85 -9.37 20.48", "C 2.49 -10.67 21.20", "C 3.14 -10.80 22.57", "C 2.76 -12.09 23.30", "C 3.41 -12.22 24.68", "C 3.02 -13.50 25.42", "C 3.67 -13.61 26.81", "C 3.27 -14.88 27.56", "H 2.33 -2.10 9.79", "H 1.27 -1.13 10.87", "H 1.00 -4.13 10.23", "H -0.24 -3.21 11.11", "H 1.40 -2.63 12.90", "H 2.70 -3.46 12.03", "H 1.48 -5.64 12.26", "H 0.14 -4.83 13.06", "H 3.03 -4.92 14.13", "H 1.67 -4.12 14.93", "H 0.47 -6.34 15.10", "H 1.85 -7.13 14.32", "H 1.97 -5.59 16.99", "H 3.35 -6.38 16.21", "H 0.79 -7.81 17.16", "H 2.17 -8.60 16.39", "H 2.28 -7.05 19.06", "H 3.66 -7.85 18.29", "H 1.09 -9.27 19.23", "H 2.47 -10.07 18.47", "H 3.95 -9.31 20.37", "H 2.58 -8.51 21.12", "H 1.39 -10.72 21.31", "H 2.77 -11.53 20.57", "H 2.86 -9.94 23.20", "H 4.24 -10.75 22.47", "H 3.05 -12.97 22.68", "H 1.66 -12.15 23.40", "H 4.51 -12.17 24.58", "H 3.12 -11.34 25.30", "H 1.92 -13.55 25.52", "H 3.31 -14.38 24.82", "H 3.39 -12.72 27.41", "H 4.77 -13.57 26.70", "H 3.76 -14.94 28.54", "H 3.54 -15.78 26.98", "H 2.18 -14.91 27.73"]}, "run_times": ["rev-vdW-DF2 relaxation of a molecule in VASP, with the learned potential PET-MAD-S choosing the steps, 2 runs (57 atoms): 484 to 577 s each on 32 vCPUs (AMD EPYC).", "single points of a molecule in VASP, in rev-vdW-DF2, optB88-vdW, BEEF-vdW (57 atoms): 556 s on 32 vCPUs (AMD EPYC).", "single points of a molecule in VASP, in r²SCAN+rVV10 (57 atoms): 564 s on 32 vCPUs (AMD EPYC).", "rev-vdW-DF2 relaxation of a molecule in VASP, with the learned potential PET-MAD-S choosing the steps (2 atoms): 160 s on 8 vCPUs (AMD EPYC).", "single points of a molecule in VASP, in rev-vdW-DF2, optB88-vdW, BEEF-vdW (2 atoms): 206 s on 8 vCPUs (AMD EPYC).", "single points of a molecule in VASP, in r²SCAN+rVV10 (2 atoms): 183 s on 8 vCPUs (AMD EPYC).", "search over packings with the learned potential PET-MAD-S and D3 (140 atoms): 736 s on 32 vCPUs (AMD EPYC).", "rev-vdW-DF2 relaxation in VASP, with the learned potential PET-MAD-S choosing the steps, 11 runs (72 to 140 atoms): 6,613 to 34,657 s each on 32 vCPUs (AMD EPYC, Intel Xeon).", "rev-vdW-DF2 relaxation in VASP, with the learned potential PET-MAD-S choosing the steps, 7 runs (16 to 28 atoms): 1,037 to 2,912 s each on 16 vCPUs (AMD EPYC, Intel Xeon).", "single points in VASP, in rev-vdW-DF2, optB88-vdW, BEEF-vdW, with spin, 8 runs (16 to 140 atoms): 3,354 to 16,442 s each on 32 vCPUs (AMD EPYC, Intel Xeon).", "single points in VASP, in r²SCAN+rVV10, with spin, 6 runs (16 to 140 atoms): 5,860 to 32,560 s each on 32 vCPUs (AMD EPYC, Intel Xeon).", "search over packings with the learned potential PET-MAD-S and D3, 2 runs (72 to 76 atoms): 204 to 226 s each on 16 vCPUs (Intel Xeon)."]}